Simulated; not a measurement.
{"series": "Ions by the loss of H from RhH₃₋ₙFₙ, in the gas", "what_changes": "the number of H ligands that F replaces, n", "about": "These values are gathered from the members' own records, and the series may have further members that aren't given here. A pair of members is compared in the methods that have both. The methods disagree on it if two put it in opposite orders, each by more than any stated margin, and it's otherwise too close to tell if one is within that margin. Signs are counted likewise. A percentage is null where the mean size is within the margin. Agreement between methods doesn't show that they're right.", "quantities": [{"quantity": "the threshold at 0 K of dissociative attachment, with the electron on what is lost, in eV", "methods_and_checks": ["A threshold is the least energy that an electron has to bring for the parts at rest, with no barrier or resonance calculated, and a negative one means that the step gives out energy. Single points in PySCF, in a triple-zeta basis with diffuse functions (quadruple zeta for CCSD(T)), on ωB97X-D3(BJ) structures, with a shared spin–orbit shift and, unless the value is vertical, zero-point energy. A member may never have been made. Each ion has the lowest form that any start reached. Other isomers weren't searched for, and may lie lower. Thresholds of attachment aren't checked against measurements."], "members": [{"member": "e⁻ + RhH3 → RhH2 + H⁻", "ωB97M-V": 2.04, "PBE0-D3(BJ)": 2.15, "r²SCAN-D4": 2.25, "B2GP-PLYP-D3(BJ)": 2.36, "CCSD(T)": 2.22}, {"member": "e⁻ + RhH2F → RhHF + H⁻", "note": "One start of RhH2F rearranged or fell apart, and ended 0.2 eV lower in the search's def2-SVP. The values are for the intact form.", "ωB97M-V": 1.92, "PBE0-D3(BJ)": 2.06, "r²SCAN-D4": 2.18, "B2GP-PLYP-D3(BJ)": 2.21, "CCSD(T)": 2.11}, {"member": "e⁻ + RhHF2 → RhF2 + H⁻", "ωB97M-V": 1.23, "PBE0-D3(BJ)": 1.44, "r²SCAN-D4": 1.72, "B2GP-PLYP-D3(BJ)": 1.47, "CCSD(T)": 1.39}], "agreement": {"margin": 0.05, "all methods": {"on_each_member's_sign": {"agree": 3, "disagree": 0}, "on_each_pair's_order": {"agree": 3, "disagree": 0}}, "PBE0-D3(BJ) against ωB97M-V": {"on_each_member's_sign": {"agree": 3, "disagree": 0}, "on_each_pair's_order": {"agree": 3, "disagree": 0}, "mean_difference": 0.153, "mean_absolute_difference_as_percent_of_the_mean_size": 8.9, "mean_absolute_difference_in_changes_between_members_as_percent_of_their_mean_size": 12.3}, "r²SCAN-D4 against ωB97M-V": {"on_each_member's_sign": {"agree": 3, "disagree": 0}, "on_each_pair's_order": {"agree": 3, "disagree": 0}, "mean_difference": 0.32, "mean_absolute_difference_as_percent_of_the_mean_size": 18.5, "mean_absolute_difference_in_changes_between_members_as_percent_of_their_mean_size": 34.6}, "B2GP-PLYP-D3(BJ) against ωB97M-V": {"on_each_member's_sign": {"agree": 3, "disagree": 0}, "on_each_pair's_order": {"agree": 3, "disagree": 0}, "mean_difference": 0.283, "mean_absolute_difference_as_percent_of_the_mean_size": 16.4, "mean_absolute_difference_in_changes_between_members_as_percent_of_their_mean_size": 9.9}, "CCSD(T) against ωB97M-V": {"on_each_member's_sign": {"agree": 3, "disagree": 0}, "on_each_pair's_order": {"agree": 3, "disagree": 0}, "mean_difference": 0.177, "mean_absolute_difference_as_percent_of_the_mean_size": 10.2, "mean_absolute_difference_in_changes_between_members_as_percent_of_their_mean_size": 3.7}}}]}